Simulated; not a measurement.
{"formula": "Mg2AuZn", "space_group": "Cmcm", "property": "plasma frequency and Fermi velocity", "method": {"name": "r²SCAN", "program": "The DFT code and BoltzTraP2 26.3.1", "known_error": "In our tests on 28 metals, its plasma frequencies missed the measured ones by 13% in the median and were mostly too high, most of all in the magnets Fe and FeSn, at 1.7 and 2.6 times the measured."}, "notes": ["BoltzTraP2 interpolated the bands from 1655 irreducible k-points. The sums over the Fermi surface are at 300 K, without spin–orbit coupling. The plasma frequency is Drude's, unscreened. All electrons are taken to have one mean free path λ, which isn't calculated. Correlations that make electrons heavier are left out."], "caution": "The crystal's structure or ground state is in some doubt; see the notes after the results.", "values": {"plasma_frequency_eV": 6.11, "rms_fermi_velocity_1e5_m_per_s": 10.7, "resistivity_times_mean_free_path_1e-16_ohm_m2": 14.9, "lowest_plasma_frequency_eV": 4.69, "highest_plasma_frequency_eV": 7.25, "resistivity_times_mean_free_path_along_best_axis_1e-16_ohm_m2": 11.6, "resistivity_times_mean_free_path_along_worst_axis_1e-16_ohm_m2": 22.4}, "structure": {"cell": {"a": 8.246, "b": 6.938, "c": 5.006}, "sites": [["Mg", "8g", 0.1846, 0.3457, 0.25], ["Au", "4c", 0, 0.6711, 0.25], ["Zn", "4a", 0, 0, 0]], "relaxed_in": "r²SCAN", "starting_structure": "a guess, made by putting other elements into another crystal's structure, and relaxing or resizing it with learned potentials"}, "ground_state": {"method": "r²SCAN", "program": "dft", "energy_above_hull_meV_per_atom": 5, "magnetic_order": "none"}, "notes_on_the_results": {"notes": ["The plasma frequency is 7.25 eV along b, 6.12 along c and 4.69 along a, with a root mean square of 6.11. On their own k-mesh, these sums have 0.22 states per eV and atom at the Fermi level.", "The resistivity times λ is 11.6 × 10⁻¹⁶ Ω m² along b, 14.2 along c and 22.4 along a, with a harmonic mean of 14.9.", "The remaining notes are on the crystal's structure and ground state.", "Learned potentials relaxed some other structures of this formula and put them higher, and DFT didn't calculate them, so one may still be lower."]}, "run_times": {"this_property": ["r²SCAN single point with band energies (8 atoms, 288 k-points, bands at 96 k-points): 21 s on 4 vCPUs (AMD EPYC).", "r²SCAN single point with band energies, 6 runs (8 atoms, 288 k-points): from 9 s (bands at 234 k-points) to 30 s (bands at 1,655 k-points) on 16 vCPUs (AMD EPYC), summing to 88 s.", "BoltzTraP2, band interpolation and Boltzmann transport, 4 runs (8 atoms, 4 bands): from 9 s (96 irreducible k-points) to 18 s (1,655 irreducible k-points) on 4 vCPUs (Intel Xeon), summing to 47 s.", "Together these used 28 vCPU-minutes."]}}